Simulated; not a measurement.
{"series": "Covers on the 0.72 nm (110) film of Al3Sc (L12) with both faces ending in Al", "what_changes": "the element on its upper face, at 4.2 atoms per nm²", "about": "These values are gathered from the members' own records, and the series may have further members that aren't given here. A pair of members is compared in the methods that have both. The methods disagree on it if two put it in opposite orders, each by more than any stated margin, and it's otherwise too close to tell if one is within that margin. Signs are counted likewise. A percentage is null where the mean size is within the margin. Agreement between methods doesn't show that they're right.", "quantities": [{"quantity": "the change in the ballistic conductance along [001], in % of the bare film's", "methods_and_checks": ["Plane-wave DFT in VASP, for perfect, free-standing cuts through the crystal, relaxed in r²SCAN, and scaled to each other method's lattice. The cover has one atom in each repeat of the bare film, or 4.2 per nm². It's perfectly ordered, so it changes the bands but scatters nothing. Its atoms lie 4.1 Å apart, in rows that are 5.8 Å apart and run at 0° to [001] and 90° to [1-10]. Sizes are nominal. The ballistic conductance counts the open channels at 300 K, and isn't a resistivity. It hasn't been checked against measurements."], "members": [{"member": "Cl", "r²SCAN": -16.0, "PBEsol": -18.0, "RPBE": -16.0}, {"member": "F", "r²SCAN": -13.0, "PBEsol": -15.0, "RPBE": -14.0}, {"member": "H", "r²SCAN": -12.0, "PBEsol": -13.0, "RPBE": -8.0}, {"member": "N", "r²SCAN": -43.0, "PBEsol": -39.0, "RPBE": -41.0}, {"member": "O", "r²SCAN": -56.0, "PBEsol": -54.0, "RPBE": -53.0}], "agreement": {"margin": 3.0, "all methods": {"on_each_member's_sign": {"agree": 5, "disagree": 0}, "on_each_pair's_order": {"agree": 8, "disagree": 0, "too_close_to_tell": 2}}, "PBEsol against r²SCAN": {"on_each_member's_sign": {"agree": 5, "disagree": 0}, "on_each_pair's_order": {"agree": 8, "disagree": 0, "too_close_to_tell": 2}, "mean_difference": 0.2, "mean_absolute_difference_as_percent_of_the_mean_size": 7.9, "mean_absolute_difference_in_changes_between_members_as_percent_of_their_mean_size": 13.6}, "RPBE against r²SCAN": {"on_each_member's_sign": {"agree": 5, "disagree": 0}, "on_each_pair's_order": {"agree": 8, "disagree": 0, "too_close_to_tell": 2}, "mean_difference": 1.6, "mean_absolute_difference_as_percent_of_the_mean_size": 7.1, "mean_absolute_difference_in_changes_between_members_as_percent_of_their_mean_size": 11.0}}}, {"quantity": "the change in the ballistic conductance along [1-10], in % of the bare film's", "methods_and_checks": ["Plane-wave DFT in VASP, for perfect, free-standing cuts through the crystal, relaxed in r²SCAN, and scaled to each other method's lattice. The cover has one atom in each repeat of the bare film, or 4.2 per nm². It's perfectly ordered, so it changes the bands but scatters nothing. Its atoms lie 4.1 Å apart, in rows that are 5.8 Å apart and run at 0° to [001] and 90° to [1-10]. Sizes are nominal. The ballistic conductance counts the open channels at 300 K, and isn't a resistivity. It hasn't been checked against measurements."], "members": [{"member": "Cl", "r²SCAN": -25.0, "PBEsol": -25.0, "RPBE": -26.0}, {"member": "F", "r²SCAN": -20.0, "PBEsol": -19.0, "RPBE": -22.0}, {"member": "H", "r²SCAN": -17.0, "PBEsol": -15.0, "RPBE": -12.0}, {"member": "N", "r²SCAN": -37.0, "PBEsol": -40.0, "RPBE": -39.0}, {"member": "O", "r²SCAN": -58.0, "PBEsol": -58.0, "RPBE": -57.0}], "agreement": {"margin": 3.0, "all methods": {"on_each_member's_sign": {"agree": 5, "disagree": 0}, "on_each_pair's_order": {"agree": 9, "disagree": 0, "too_close_to_tell": 1}}, "PBEsol against r²SCAN": {"on_each_member's_sign": {"agree": 5, "disagree": 0}, "on_each_pair's_order": {"agree": 9, "disagree": 0, "too_close_to_tell": 1}, "mean_difference": 0.0, "mean_absolute_difference_as_percent_of_the_mean_size": 3.8, "mean_absolute_difference_in_changes_between_members_as_percent_of_their_mean_size": 11.1}, "RPBE against r²SCAN": {"on_each_member's_sign": {"agree": 5, "disagree": 0}, "on_each_pair's_order": {"agree": 9, "disagree": 0, "too_close_to_tell": 1}, "mean_difference": 0.2, "mean_absolute_difference_as_percent_of_the_mean_size": 7.0, "mean_absolute_difference_in_changes_between_members_as_percent_of_their_mean_size": 17.2}}}]}